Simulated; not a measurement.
{"film": "amorphous In–Ga–Zn oxide (In:Ga:Zn = 2:1:2)", "defect": "one F in place of an O", "series": "F atoms in place of O in amorphous In–Ga–Zn oxide (In:Ga:Zn = 2:1:2), from site to site", "method": "Plane-wave PAW DFT in our DFT code, at the one k-point (¼, ¼, ¼) and at the film's own fixed lattice. r²SCAN found the structures, with the middle of a smooth cutoff at 330 eV in the searches and then at 540 eV. HSE06, DD-PBE0 and HISS are single points at those structures, at 510 eV. DD-PBE0 has 1/ε∞ = 0.265 of exact exchange, by the film's calculated ε∞, and HISS is a double range-separated hybrid. An even number of electrons was relaxed without spin, and then tested for a lower magnetic state in r²SCAN, but not in the hybrids. \"HSE06, relaxed\" is no single point, but has each structure converged again in HSE06. At each charge DFT relaxed starting structures about the site. Where a first round of those gave a form of the wanted sort, with an even number of electrons, a learned potential proposed more. The lowest form of that sort was taken, which needn't be the lowest in the cell. Where hops were searched, it then settled, step by step, into any lower minimum that it reaches with its charge kept, either over less than 0.2 eV or, if that minimum is no hop away, by a way no higher than its lowest hop. The film wasn't annealed about it. At +1 it's the ion F⁻ at the chosen O's site, or within 2.5 Å of it. At −1, r²SCAN searched for a form that traps two further electrons on metals, of which one lies within 4.2 Å of that site or of the ion. Where there is none, or the level (+1/−1) lies over the conduction edge, it's a shallow donor as far as this search shows, and any such trap is at most metastable. Its starts had the ion at or beside its site, so that form and level are for an ion that has had no time to diffuse away. Parting into a neutral vacancy and a distant ion is often lower, and is estimated apart, where both were calculated. That adds the vacancy's formation energy to that of the added ion that is its cell's lowest in r²SCAN, with no interaction or barrier. Charge 0 wasn't searched, since all three traps of one electron that we tested gave it to the band in a larger cell. A hop moves the defect by over 1.5 Å, or changes which anions are bonded to each other. It keeps its charge all the way, and in r²SCAN has a barrier back of at least 0.15 eV. Ways on which the charge leaves for a band weren't aimed at, and don't count. A move of under 2.5 Å counts only if the ion both loses a metal and gains one. Changing places with an O was hardly searched. A hop may only cross the void that it's in, and leaving that can take several times as much, so the lowest doesn't show how mobile it is. Its hops were aimed at places between the film's atoms. Most leave its own site vacant, though an O may move in. Those by way of a second vacancy, which may be far lower, weren't searched. A hop's barrier is r²SCAN's highest saddle over the start, with no zero-point energy or correction for images. Where it has several, those within 0.1 eV of that one were tested too, and some lower ones, as where its prefactor is large. Its rate adds the waiting time over any of them that lengthens the wait by a quarter or more in some method. An untested one may still be the slowest. A rate is along that one way, and counts no time in any minimum but the start. A hop's end may fall further. A single hop may be undone, so these aren't the activation energies of diffusion. Climbing-image nudged elastic bands (NEBs) ran towards the likeliest neighbouring minima. A saddle was sought at each hump, and any that converged was relaxed down both sides, until saddles, or NEBs with no hump, joined the two ends, or a few rounds had run. The lowest hops found are given, with each sort of end in turn. Rates are from harmonic transition-state theory with quantum modes and no thermal expansion, times Skodje and Truhlar's tunnelling factor for a parabolic barrier. A prefactor is one saddle's rate divided by exp(−barrier/kT), so it includes the zero-point energy, which the barrier leaves out. Every method's rate has r²SCAN's prefactor, in which any other mode within 15 cm⁻¹ of zero counts as 15. The modes are the whole cell's, at the lower cutoff. Structures and charges are r²SCAN's. A way that was still unjoined after a few rounds of NEBs was dropped, unless those put it under every joined hop, in which case more were run. In, Ga and Zn count as bonded to O, F or N within 2.65, 2.35 and 2.5 Å, and to Cl within 0.35 more. Two anions are bonded within 2.1 Å, or 2.3 with Cl. A metal's count of O leaves out an added O₂. Its bond to O is broken or made if it passes that length by 0.15 Å on both sides.", "film's_making": "The film is modelled by 7 cubic, periodic and stoichiometric cells of 161 atoms, with no surface and no hydrogen of their own. A learned potential cooled each from a melt, at 10 K/ps from 1,900 to 700 K, at no pressure. 1 more of this film's cells was dropped for beginning to crystallise. r²SCAN relaxed the cells to zero pressure, though a cube keeps a shear stress of about 1 GPa, and aged them: it put a vacancy (neutral, and +2) or a proton at each O, or a hydride beside each metal atom, relaxed, undid that and relaxed again, and kept any form that was over 0.04 eV lower with no O–O or metal–metal bond. A wider search can still find lower ones. A sputtered or ALD film isn't made so, and its structure may differ.", "known_errors": "At 14 sites of seven such defects in two compositions, r²SCAN's search was repeated with about twice the starts and paths. Two, of F and Cl in an O's place, found lower starts and hadn't ended. Of the others' 14 lowest barriers, eight stayed within 0.05 eV, and six fell, by 3 to 23%, so a lower hop is often missed. Converged again in cells four times as large, in r²SCAN at the lower cutoff, 13 barriers moved by 0.06 eV (root mean square; 4% of their mean), and one of them by about 20%. Another, which moves 26 atoms, didn't converge there. At the same structures, 94 r²SCAN barriers, none of them O₂'s, differed in VASP by 0.05 eV (root mean square; 4% of their mean), and the oxide ion's by 9%. Against the RPA at the same structures, 131 barriers of F, Cl, N₂ and the oxide ion differed by 8% in r²SCAN, 4% in HSE06, 5% in DD-PBE0 and 14% in HISS (root mean squares, over their mean of 1.3 eV). These defects' prefactors weren't tested, and nor was the harmonic approximation.", "lab_check": "We know of no measured barrier or rate that is surely this defect's, so these values are unchecked.", "cell": {"atoms": "In28 Ga14 Zn28 O91", "side_Å": 12.82, "film's_density_g/cm³": 6.03}, "site": "cell 6, site 117 (In2Zn), an O that was chosen at random, apart from its cell's others", "charges": [{"charge": "+1", "start": {"it_is": "a fluoride ion", "its_anions": [{"atom": "F", "its_metals_(and_how_many_O_each_has)": "Zn at 2.12 Å (3 O), In at 2.13 Å (5 O), In at 2.20 Å (4 O)", "Bader_charge_e": -0.79}]}, "search": "18 relaxations at neighbouring places, 14 NEBs and 16 saddles, some of which may be the same", "hops": [{"hop": "F moves to another place", "its_move_Å": 4.8, "its_metals": {"kept": "none", "lost": "In2Zn", "gained": "In2Zn"}, "from_its_site_at_the_start_and_the_end_Å": [0.1, 4.9], "an_O_ends_within_1_Å_of_where_it_was": false, "saddles_on_the_way": 2, "film's_change": {"furthest_move": "F by 4.80 Å", "move_over_0.5_Å": "1 F"}, "saddle": {"its_unstable_mode_moves_most": "F", "its_anions": [{"atom": "F", "its_metals_(and_how_many_O_each_has)": "In at 2.08 Å (4 O)", "Bader_charge_e": -0.8}], "atoms_within_3.5_Å_of_the_moving_F_xyz": "F 0.00 0.00 0.00; In -1.37 -0.15 -1.56; O 1.65 -2.00 0.19; Zn 1.43 -1.56 -1.63; Zn 0.34 -2.25 1.47; O -0.47 -2.10 -1.86; O -1.06 1.83 -1.99; O -2.92 -0.49 -0.26; O -0.96 -1.49 2.60; Ga 3.00 -1.08 0.95; In -2.73 -1.34 1.54; Zn 2.55 2.21 0.52", "imaginary_wavenumber_cm⁻¹": 96}, "end": {"it_is": "a fluoride ion", "its_anions": [{"atom": "F", "its_metals_(and_how_many_O_each_has)": "Zn at 2.30 Å (4 O), In at 2.32 Å (5 O), In at 2.47 Å (4 O)", "Bader_charge_e": -0.81}]}, "end_over_the_start_eV": {"r²SCAN": 1.89, "HSE06": 2.07, "DD-PBE0": 2.1, "HISS": 2.35, "HSE06, relaxed": 2.05}, "barrier_eV": {"r²SCAN": 2.35, "HSE06": 2.41, "DD-PBE0": 2.44, "HISS": 2.62, "HSE06, relaxed": 2.4}, "barrier's_range_across_methods": {"eV": 0.27, "percent_of_their_mean": 11}, "zero-point_change_eV": -0.02, "rates": {"100 °C": {"prefactor_THz": 32.0, "log10_of_the_rate_per_second": {"r²SCAN": -18.3, "HSE06": -19.0, "DD-PBE0": -19.4, "HISS": -21.8, "HSE06, relaxed": -18.9}, "range_in_decades": 3.6}, "250 °C": {"prefactor_THz": 31.0, "log10_of_the_rate_per_second": {"r²SCAN": -9.2, "HSE06": -9.7, "DD-PBE0": -10.0, "HISS": -11.7, "HSE06, relaxed": -9.6}, "range_in_decades": 2.6}, "400 °C": {"prefactor_THz": 30.0, "log10_of_the_rate_per_second": {"r²SCAN": -4.1, "HSE06": -4.5, "DD-PBE0": -4.7, "HISS": -6.1, "HSE06, relaxed": -4.5}, "range_in_decades": 2.0}}}], "barriers_of_the_other_hops_that_were_found,_in_r²SCAN_at_the_lower_cutoff_eV": [2.42, 2.51, 3.42]}], "note_on_the_runs": "A run of rough relaxations has up to four, with the time of all and the steps of the longest.", "run_times": ["rough r²SCAN relaxations of a search, in our DFT code, 5 runs (161 atoms): 320 to 1,520 s each on 4 vCPUs (AMD EPYC, Intel Xeon).", "rough r²SCAN bands, with their saddles and descents, in our DFT code, 14 runs (161 atoms): 159 to 7,142 s each on 4 vCPUs (AMD EPYC, Intel Xeon).", "r²SCAN saddle search and single point, in our DFT code (161 atoms): 227 s on 8 vCPUs (AMD EPYC).", "single points in HSE06, DD-PBE0, HISS, with the search for lower states, in our DFT code, 2 runs (161 atoms): 54 to 59 s each on one H100.", "HSE06 saddle search and single point, in our DFT code (161 atoms): 28 s on one H100.", "r²SCAN relaxation and single point, in our DFT code (161 atoms): 163 s on 8 vCPUs (AMD EPYC).", "HSE06 relaxation and single point, in our DFT code (161 atoms): 26 s on one H100.", "the whole cell's rough r²SCAN force constants, by finite differences, in our DFT code, 2 runs (161 atoms): 192 to 194 s each on one H100."]}